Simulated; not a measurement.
{"material": "Fm-3m DyH₂(111) on Fd-3m Ge(111)", "family": "metals on semiconductors and insulators", "design": {"substrate": "Ge", "film": "DyH2", "fit": 1}, "method": "One abrupt interface between two stoichiometric slabs in vacuum, at 0 K, with the film strained to the substrate. Indices are on the axes of each space group's standard setting. Each crystal was relaxed beforehand in r²SCAN+rVV10 in VASP. The learned potential PET-MAD ranked its faces and endings, and with D3 chose the arrangement, and but for magnetic metals and some other magnets set the film's thinning and inner displacements and each slab's far face, which DFT holds as they are. r²SCAN+rVV10 in our DFT code (PAW, 480 eV, dipole correction) relaxed up to 6 Å on each side of the interface, and the same atoms of each slab alone, for up to three pairs of endings. The values are those of the pair with the highest work of separation less the cost of its two cuts, which is the potential's less what the bare slabs gain in DFT. Band edges are those of the unstrained bulk crystals in HSE06, plus any spin–orbit shift from r²SCAN in VASP, lined up by the atoms' potentials in each slab's middle, and followed to the interface along any field there.", "check_against_measurements": {"summary": "The barriers were compared with published measurements on 249 pairs, whatever face was measured and with a pair's two barriers related by its measured gap, and were 0.45 eV off for electrons and 0.53 for holes (root mean square), with the largest misses on wide gaps. Their differences between two substrates under one metal beat predicting none, though for electrons only narrowly without the gaps of over 5 eV, but those between two metals on one substrate didn't: they were 0.44 eV off against 0.38, though 70% of those measured at 0.2 eV or more had the right sign. The works were compared with those of 62 pairs, mostly from liquid drops on ceramics or glass and then raised by 28% (the median by which the solid metals' calculated surface energies exceed their liquids' measured surface tensions), and were 0.76 J/m² too high on average, most of all on nitrides, SiC and diamond, and their differences were worse than predicting none (1.04 against 0.54 J/m²). The dipole is unchecked. Where two metals' barriers were calculated to differ by 0.65 eV or more, the measured difference was typically a third of that, so a ranking of metals is the calculation's, and may not hold in real contacts. The 25 electron barriers that were calculated at 0.6 eV or less, with 1.5 eV or more for holes, were 0.5 eV too low on average. About a fifth of the library was added after this comparison: most of its magnets, ordered alloys and semimetals, every crystal of over 24 atoms, and those with Pr, Nd or a noble gas. Eleven electron barriers with those metals, seven of them Cr's, were then 0.77 eV off, or 0.43 without Cr on BN, which was 2.2 eV too low. Three more were stopped unfinished.", "properties": {"electron barrier": {"bar": "missed, with an error in a change of substrate of 0.63 eV, against a bar of 0.40 and 1.31 for predicting no change", "least_change_taken_as_resolved": "0.65 eV"}, "hole barrier": {"bar": "missed, with an error in a change of substrate of 0.80 eV, against a bar of 0.40 and 1.71 for predicting no change", "least_change_taken_as_resolved": "0.8 eV"}}, "failed": {"a barrier's change between two metals on one substrate": "an error of 0.44 eV, against a bar of 0.40 and 0.38 for predicting no change", "work of separation": "an error in a change of 1.04 J/m², against a bar of 0.45 and 0.54 for predicting no change"}}, "known_limit": "Against measurements of liquid metals on crystals with a gap, this method's works of separation did worse than predicting no change. They are those of ideal, clean faces, and can be many times the measured ones, above all on diamond, SiC and nitrides. Where our DFT code holds a lanthanide's 4f shell in the core, it uses pslibrary's PAW files with an added f projector. That projector was set by agreement with VASP, so a repeat in VASP isn't wholly independent. Our DFT code often warns that a k-mesh, which is shifted off Γ, lacks the crystal's symmetry. For 107 bulk crystals with that warning, the HSE06 gaps were within 0.1 eV of VASP's. Its effect on the slabs is untested.", "warnings": ["The 4f electrons of Dy are held in the core, as for a trivalent atom, by pslibrary's PAW files with an added f projector that was set by agreement with VASP.", "Nothing tests how far the two crystals would react in time, or whether this interface could be grown. Other faces, endings or oxygen contents can give very different values."], "caution": "Some of these results are doubtful; see the notes after them.", "substrate": {"formula": "Ge", "space_group": "Fd-3m", "lattice_lengths_A": [5.658, 5.658, 5.658], "face": "(111)", "cells_in_the_ending": 1, "outer_planes_before_relaxing": "Ge, Ge at 0.8 Å", "hse06_gap_eV": 0.67, "r2scan_rvv10_gap_without_spin_orbit_coupling_eV": 0.44, "spin_orbit_coupling_included": true, "bare_ionisation_energy_eV": 4.73, "bare_electron_affinity_eV": 4.06}, "film": {"formula": "DyH2", "space_group": "Fm-3m", "lattice_lengths_A": [5.168, 5.168, 5.168], "face": "(111)", "cells_in_the_ending": 1, "outer_planes_before_relaxing": "H, Dy at 0.7 Å, H at 1.5 Å, H at 3.0 Å", "on_the_relaxed_bare_face": "each element's outermost atom lies at a depth of 0.0 Å for H and 1.0 Å for Dy", "note": "The lattice lengths are the unstrained crystal's, and the bare levels the strained film's.", "bare_work_function_eV": 3.11}, "fit": "9 cells of DyH₂(111) on 7 of Ge(111), with [01-1] along [2-31], in 97.0 Å² and 213 atoms; the film is strained by −3.5% and −3.5% in the plane and +1.4% along its normal", "values": {"electron_barrier_eV": 0.73, "hole_barrier_eV": -0.06, "work_of_separation_J_per_m2": 1.78, "shortest_distance_across_A": 2.68, "interface_dipole_eV": -1.67}, "standard_errors": {"electron_barrier_eV": 0.2, "hole_barrier_eV": 0.2, "interface_dipole_eV": 0.2}, "definitions": {"electron_barrier_eV": "The substrate's conduction edge less the Fermi level.", "hole_barrier_eV": "The Fermi level less the substrate's valence edge.", "work_of_separation_J_per_m2": "The energy to part the interface into two relaxed slabs, with the film still strained.", "shortest_distance_across_A": "The shortest distance between an atom of the substrate and one of the film.", "interface_dipole_eV": "How far joining raises the film's levels against the substrate's, from where a common vacuum level puts them.", "standard_errors": "Rough allowances for tied endings, a field in a slab, charge in r²SCAN's bands or a semimetal's gap on the k-mesh. They aren't statistical, and leave out the method's own error."}, "search": ["the learned potential PET-MAD, with D3's dispersion, relaxed 32 placings, and has a work of separation of 1.95 J/m² for this one", "Ge ends, before relaxing and in one cell of its face, in Ge, Ge at 0.8 Å", "DyH₂ ends, before relaxing and in one cell of its face, in H, Dy at 0.7 Å, H at 1.5 Å, H at 3.0 Å", "the far face of Ge, away from the interface, is capped with hydrogen, which the count of atoms includes", "the potential has no spin, and was given Y in place of Dy"], "other_endings": [], "bonding": "shortest distance across 2.68 Å (H–Ge, the film's atom first); contacts within 1.17 times their covalent radii and 0.7 Å of both atoms' shortest: Dy–Ge 20.6 per nm² at 2.87–3.59 Å", "structure": {"cell_A": [[-2.0, 10.394, 0.0], [-8.002, -6.93, 0.0], [0.0, 0.0, 48.0]], "symbols": "Ge Ge Ge Ge Ge Ge Ge Ge Ge Ge Ge Ge Ge Ge H Ge Ge Ge Ge Ge Ge Ge Ge Ge Ge Ge Ge Ge Ge H Ge Ge Ge Ge Ge Ge Ge Ge Ge Ge Ge Ge Ge Ge H Ge Ge Ge Ge Ge Ge Ge Ge Ge Ge Ge Ge Ge Ge H Ge Ge Ge Ge Ge Ge Ge Ge Ge Ge Ge Ge Ge Ge H Ge Ge Ge Ge Ge Ge Ge Ge Ge Ge Ge Ge Ge Ge H Ge Ge Ge Ge Ge Ge Ge Ge Ge Ge Ge Ge Ge Ge H H Dy H H Dy H H Dy H H Dy H H Dy H H Dy H H Dy H H Dy H H Dy H H Dy H H Dy H H Dy H H Dy H H Dy H H Dy H H Dy H H Dy H H Dy H H Dy H H Dy H H Dy H H Dy H H Dy H H Dy H H Dy H H Dy H H Dy H H Dy H H Dy H H Dy H H Dy H H Dy H H Dy H H Dy H H Dy H H Dy H", "substrate_atoms": 105, "positions_from_the_learned_potential_A": [[-3.99, -2.31, 8.16], [-5.99, -1.15, 8.94], [-5.99, -1.15, 11.38], [-5.99, -3.46, 12.2], [-6.0, -3.46, 14.65], [-4.0, -2.31, 15.47], [-4.0, -2.31, 17.92], [-6.0, -1.15, 18.74], [-6.0, -1.15, 21.19], [-6.0, -3.46, 22.0], [-6.02, -3.45, 24.46], [-4.02, -2.32, 25.31], [-4.01, -2.25, 27.79], [-6.14, -1.13, 28.61], [-3.99, -2.31, 6.62], [-5.99, 1.16, 8.16], [-7.99, 2.31, 8.94], [-7.99, 2.31, 11.38], [-7.99, 0.0, 12.2], [-8.0, -0.0, 14.65], [-6.0, 1.15, 15.47], [-6.0, 1.15, 17.92], [-8.0, 2.31, 18.74], [-8.0, 2.31, 21.19], [-8.0, -0.0, 22.0], [-8.03, 0.01, 24.44], [-6.01, 1.15, 25.22], [-6.01, 1.15, 27.65], [-7.91, 2.39, 28.61], [-5.99, 1.16, 6.62], [-1.99, 1.16, 8.16], [-3.99, 2.31, 8.94], [-3.99, 2.31, 11.38], [-3.99, 0.0, 12.2], [-4.0, -0.0, 14.65], [-2.0, 1.15, 15.47], [-2.0, 1.15, 17.92], [-4.0, 2.31, 18.74], [-4.0, 2.31, 21.19], [-4.0, -0.0, 22.0], [-4.0, -0.03, 24.44], [-2.01, 1.11, 25.26], [-1.96, 1.11, 27.69], [-3.98, 2.16, 28.61], [-1.99, 1.16, 6.62], [-3.99, 4.62, 8.16], [-5.99, 5.78, 8.94], [-5.99, 5.78, 11.38], [-5.99, 3.47, 12.2], [-6.0, 3.46, 14.65], [-4.0, 4.62, 15.47], [-4.0, 4.62, 17.92], [-6.0, 5.77, 18.74], [-6.0, 5.77, 21.19], [-6.0, 3.46, 22.0], [-5.99, 3.48, 24.45], [-4.01, 4.61, 25.34], [-4.06, 4.59, 27.82], [-6.04, 5.86, 28.69], [-3.99, 4.62, 6.62], [-7.99, 4.62, 8.16], [-7.99, -4.62, 8.94], [-7.99, -4.62, 11.38], [-10.0, 3.47, 12.2], [0.0, 0.0, 14.65], [-8.0, 4.62, 15.47], [-8.0, 4.62, 17.92], [-8.0, -4.62, 18.74], [-8.0, -4.62, 21.19], [0.0, 0.0, 22.0], [-9.98, 3.47, 24.46], [-7.98, 4.64, 25.28], [-8.02, 4.69, 27.72], [-8.04, -4.61, 28.56], [-7.99, 4.62, 6.62], [-7.99, -2.31, 8.16], [-1.99, 5.78, 8.94], [-1.99, 5.78, 11.38], [-1.99, 3.47, 12.2], [-2.0, 3.46, 14.65], [-8.0, -2.31, 15.47], [-8.0, -2.31, 17.92], [-2.0, 5.77, 18.74], [-2.0, 5.77, 21.19], [-2.0, 3.46, 22.0], [-2.03, 3.44, 24.46], [-8.04, -2.3, 25.25], [-8.08, -2.33, 27.68], [-2.06, 5.74, 28.69], [-7.99, -2.31, 6.62], [-1.99, 8.09, 8.16], [-1.99, -1.15, 8.94], [-1.99, -1.15, 11.38], [-3.99, 6.93, 12.2], [-4.0, 6.93, 14.65], [-2.0, 8.08, 15.47], [-2.0, 8.08, 17.92], [-2.0, -1.15, 18.74], [-2.0, -1.15, 21.19], [-4.0, 6.93, 22.0], [-4.01, 6.92, 24.48], [-2.0, 8.09, 25.31], [-1.96, 8.06, 27.78], [-1.94, -1.19, 28.68], [-1.99, 8.09, 6.62], [-0.66, 0.32, 41.38], [-9.32, 2.24, 40.4], [-8.66, 4.16, 39.65], [-9.32, 2.24, 38.21], [-8.66, 4.16, 37.37], [-0.66, 0.31, 36.58], [-8.64, 4.16, 35.13], [-0.65, 0.31, 34.38], [-9.33, 2.23, 33.48], [-0.64, 0.33, 32.15], [-9.35, 2.22, 31.22], [-8.71, 4.17, 30.74], [-3.99, 1.48, 41.38], [-2.65, -0.07, 40.4], [-1.99, 1.85, 39.65], [-2.66, -0.07, 38.21], [-1.99, 1.85, 37.37], [-3.99, 1.47, 36.58], [-2.01, 1.85, 35.13], [-4.0, 1.47, 34.32], [-2.65, -0.08, 33.52], [-4.04, 1.51, 32.06], [-2.63, -0.03, 31.3], [-1.95, 1.89, 30.75], [-7.33, 2.63, 41.38], [-5.99, 1.09, 40.4], [-5.32, 3.01, 39.65], [-5.99, 1.08, 38.21], [-5.32, 3.01, 37.37], [-7.32, 2.62, 36.58], [-5.33, 3.01, 35.12], [-7.32, 2.61, 34.31], [-5.99, 1.09, 33.45], [-7.34, 2.57, 32.05], [-5.99, 1.09, 30.9], [-5.35, 3.08, 30.74], [-1.32, 3.79, 41.38], [-7.99, -4.69, 40.4], [-7.32, -2.77, 39.65], [-7.99, -4.69, 38.21], [-7.32, -2.77, 37.37], [-1.32, 3.78, 36.58], [-7.32, -2.75, 35.13], [-1.33, 3.78, 34.38], [-7.99, -4.69, 33.64], [-1.31, 3.75, 32.15], [-7.99, -4.69, 31.41], [-7.3, -2.82, 30.75], [-4.66, 4.94, 41.38], [-3.32, 3.4, 40.4], [-2.66, 5.32, 39.65], [-3.32, 3.39, 38.21], [-2.65, 5.32, 37.37], [-4.66, 4.93, 36.58], [-2.67, 5.33, 35.12], [-4.66, 4.93, 34.34], [-3.33, 3.4, 33.48], [-4.69, 4.89, 32.06], [-3.32, 3.42, 31.23], [-2.67, 5.34, 31.79], [-5.99, -4.3, 41.38], [-6.66, 4.55, 40.4], [-5.99, 6.47, 39.65], [-6.66, 4.55, 38.21], [-5.99, 6.47, 37.37], [-5.99, -4.31, 36.58], [-5.98, 6.48, 35.12], [-5.99, -4.3, 34.38], [-6.66, 4.56, 33.51], [-6.02, -4.29, 32.15], [-6.7, 4.55, 31.3], [-5.96, 6.48, 31.84], [-1.99, 7.25, 41.38], [-8.66, -1.22, 40.4], [-7.99, 0.7, 39.65], [-8.66, -1.23, 38.21], [-7.99, 0.7, 37.37], [-1.99, 7.24, 36.58], [-8.0, 0.69, 35.11], [-1.99, 7.24, 34.34], [-8.67, -1.23, 33.51], [-1.94, 7.23, 32.06], [-8.63, -1.27, 31.29], [-8.03, 0.64, 30.71], [-3.32, -1.99, 41.38], [-3.99, 6.86, 40.4], [-3.32, 8.78, 39.65], [-3.99, 6.86, 38.21], [-3.32, 8.78, 37.37], [-3.32, -2.0, 36.58], [-3.33, 8.77, 35.12], [-3.33, -2.0, 34.34], [-3.99, 6.86, 33.4], [-3.34, -1.95, 32.06], [-3.99, 6.85, 31.16], [-3.34, 8.76, 31.8], [-6.66, -0.83, 41.38], [-5.32, -2.38, 40.4], [-4.66, -0.46, 39.65], [-5.32, -2.38, 38.21], [-4.65, -0.46, 37.37], [-6.66, -0.84, 36.58], [-4.65, -0.46, 35.11], [-6.65, -0.83, 34.31], [-5.32, -2.38, 33.47], [-6.6, -0.83, 32.05], [-5.29, -2.4, 31.2], [-4.58, -0.46, 30.71]], "relaxed_positions_A": [[-3.99, -2.31, 8.16], [-5.99, -1.15, 8.94], [-5.99, -1.15, 11.38], [-5.99, -3.46, 12.2], [-6.0, -3.46, 14.65], [-4.0, -2.31, 15.47], [-4.0, -2.31, 17.92], [-6.0, -1.15, 18.74], [-6.0, -1.15, 21.19], [-6.0, -3.46, 22.0], [-6.01, -3.46, 24.47], [-4.01, -2.32, 25.33], [-4.02, -2.25, 27.82], [-6.17, -1.12, 28.64], [-3.99, -2.31, 6.62], [-5.99, 1.16, 8.16], [-7.99, 2.31, 8.94], [-7.99, 2.31, 11.38], [-7.99, 0.0, 12.2], [-8.0, 0.0, 14.65], [-6.0, 1.15, 15.47], [-6.0, 1.15, 17.92], [-8.0, 2.31, 18.74], [-8.0, 2.31, 21.19], [-8.0, 0.0, 22.0], [-8.02, -0.0, 24.45], [-6.0, 1.14, 25.2], [-5.99, 1.13, 27.64], [-7.84, 2.4, 28.64], [-5.99, 1.16, 6.62], [-1.99, 1.16, 8.16], [-3.99, 2.31, 8.94], [-3.99, 2.31, 11.38], [-3.99, 0.0, 12.2], [-4.0, 0.0, 14.65], [-2.0, 1.15, 15.47], [-2.0, 1.15, 17.92], [-4.0, 2.31, 18.74], [-4.0, 2.31, 21.19], [-4.0, 0.0, 22.0], [-3.99, -0.03, 24.45], [-1.99, 1.1, 25.25], [-1.94, 1.08, 27.69], [-3.96, 2.08, 28.64], [-1.99, 1.16, 6.62], [-3.99, 4.62, 8.16], [-5.99, 5.78, 8.94], [-5.99, 5.78, 11.38], [-5.99, 3.47, 12.2], [-6.0, 3.46, 14.65], [-4.0, 4.62, 15.47], [-4.0, 4.62, 17.92], [-6.0, 5.77, 18.74], [-6.0, 5.77, 21.19], [-6.0, 3.46, 22.0], [-5.98, 3.47, 24.45], [-3.99, 4.59, 25.33], [-4.06, 4.53, 27.83], [-6.01, 5.84, 28.72], [-3.99, 4.62, 6.62], [-7.99, 4.62, 8.16], [-7.99, -4.62, 8.94], [-7.99, -4.62, 11.38], [-10.0, 3.47, 12.2], [0.0, 0.0, 14.65], [-8.0, 4.62, 15.47], [-8.0, 4.62, 17.92], [-8.0, -4.62, 18.74], [-8.0, -4.62, 21.19], [0.0, 0.0, 22.0], [-9.97, 3.45, 24.47], [-7.96, 4.63, 25.26], [-7.99, 4.67, 27.7], [-8.0, -4.64, 28.57], [-7.99, 4.62, 6.62], [-7.99, -2.31, 8.16], [-1.99, 5.78, 8.94], [-1.99, 5.78, 11.38], [-1.99, 3.47, 12.2], [-2.0, 3.46, 14.65], [-8.0, -2.31, 15.47], [-8.0, -2.31, 17.92], [-2.0, 5.77, 18.74], [-2.0, 5.77, 21.19], [-2.0, 3.46, 22.0], [-2.01, 3.43, 24.47], [-8.03, -2.3, 25.25], [-8.07, -2.36, 27.69], [-2.07, 5.69, 28.71], [-7.99, -2.31, 6.62], [-1.99, 8.09, 8.16], [-1.99, -1.15, 8.94], [-1.99, -1.15, 11.38], [-3.99, 6.93, 12.2], [-4.0, 6.93, 14.65], [-2.0, 8.08, 15.47], [-2.0, 8.08, 17.92], [-2.0, -1.15, 18.74], [-2.0, -1.15, 21.19], [-4.0, 6.93, 22.0], [-4.0, 6.92, 24.51], [-1.98, 8.08, 25.32], [-1.91, 8.04, 27.82], [-1.9, -1.21, 28.71], [-1.99, 8.09, 6.62], [-0.66, 0.33, 41.28], [-9.33, 2.25, 40.29], [-8.66, 4.17, 39.54], [-9.33, 2.25, 38.11], [-8.66, 4.18, 37.27], [-0.66, 0.32, 36.47], [-8.64, 4.17, 35.07], [-0.64, 0.33, 34.3], [-9.33, 2.23, 33.4], [-0.64, 0.33, 32.09], [-9.37, 2.24, 31.16], [-8.73, 4.2, 30.71], [-3.99, 1.49, 41.28], [-2.66, -0.06, 40.29], [-1.99, 1.86, 39.54], [-2.66, -0.06, 38.11], [-1.99, 1.87, 37.27], [-3.99, 1.48, 36.47], [-2.0, 1.85, 35.07], [-4.0, 1.5, 34.24], [-2.66, -0.07, 33.46], [-4.05, 1.55, 32.02], [-2.65, 0.02, 31.28], [-1.94, 1.92, 30.71], [-7.33, 2.64, 41.28], [-5.99, 1.1, 40.29], [-5.33, 3.02, 39.54], [-5.99, 1.1, 38.11], [-5.32, 3.02, 37.27], [-7.33, 2.63, 36.47], [-5.34, 3.03, 35.04], [-7.34, 2.63, 34.24], [-5.99, 1.09, 33.36], [-7.35, 2.56, 32.02], [-5.99, 1.11, 30.91], [-5.35, 3.09, 30.69], [-1.33, 3.8, 41.28], [-7.99, -4.68, 40.29], [-7.33, -2.75, 39.54], [-7.99, -4.68, 38.11], [-7.32, -2.75, 37.27], [-1.33, 3.79, 36.47], [-7.33, -2.74, 35.07], [-1.33, 3.77, 34.3], [-7.99, -4.68, 33.61], [-1.32, 3.78, 32.08], [-7.99, -4.68, 31.44], [-7.3, -2.82, 30.72], [-4.66, 4.95, 41.28], [-3.32, 3.41, 40.29], [-2.66, 5.33, 39.54], [-3.33, 3.41, 38.11], [-2.66, 5.33, 37.27], [-4.66, 4.94, 36.47], [-2.67, 5.34, 35.04], [-4.66, 4.94, 34.29], [-3.34, 3.42, 33.41], [-4.69, 4.91, 31.99], [-3.32, 3.44, 31.17], [-2.65, 5.36, 31.86], [-5.99, -4.29, 41.28], [-6.66, 4.56, 40.29], [-5.99, 6.48, 39.54], [-6.66, 4.56, 38.11], [-5.99, 6.48, 37.27], [-5.99, -4.29, 36.47], [-5.98, 6.48, 35.04], [-6.0, -4.28, 34.3], [-6.65, 4.56, 33.45], [-6.01, -4.28, 32.08], [-6.73, 4.53, 31.27], [-5.97, 6.47, 31.89], [-1.99, 7.26, 41.28], [-8.66, -1.21, 40.29], [-7.99, 0.71, 39.54], [-8.66, -1.21, 38.11], [-7.99, 0.71, 37.27], [-1.99, 7.25, 36.47], [-7.99, 0.7, 35.03], [-1.98, 7.26, 34.29], [-8.66, -1.21, 33.45], [-1.94, 7.25, 31.99], [-8.59, -1.25, 31.26], [-8.02, 0.67, 30.73], [-3.33, -1.98, 41.28], [-3.99, 6.87, 40.29], [-3.33, 8.79, 39.54], [-3.99, 6.87, 38.11], [-3.32, 8.79, 37.27], [-3.33, -1.98, 36.47], [-3.33, 8.78, 35.04], [-3.33, -1.98, 34.29], [-3.99, 6.87, 33.35], [-3.35, -1.93, 31.99], [-3.99, 6.87, 31.12], [-3.35, 8.78, 31.88], [-6.66, -0.82, 41.28], [-5.32, -2.37, 40.29], [-4.66, -0.44, 39.54], [-5.33, -2.37, 38.11], [-4.66, -0.44, 37.27], [-6.66, -0.83, 36.47], [-4.65, -0.43, 35.04], [-6.64, -0.83, 34.24], [-5.31, -2.36, 33.4], [-6.58, -0.81, 32.02], [-5.29, -2.39, 31.15], [-4.6, -0.44, 30.73]], "largest_force_eV_per_A": 0.029}, "notes_on_the_results": {"warnings": ["Alone, the slab of Ge has states deep in its gap, as a face that isn't fully reconstructed does. Its bare levels, the dipole and the work may therefore be far from a real surface's, and so may the line-up where the crystals hardly bond.", "The Fermi level has reached r²SCAN's own valence band, whose carriers hold it back, so the barriers are less sure. The edges are read just behind the relaxed atoms.", "A negative barrier's size isn't reliable, since the edges were corrected after the charge had settled, and the k-mesh misses the band's extremum. It means that there is little or no barrier, and that the other is about the gap.", "The joined cell has rearranged, moving an atom of H in DyH₂ by 1.5 Å, and another search could end elsewhere."]}, "run_times": ["structure search with the learned potential PET-MAD and D3 (213 atoms): 410 s on 16 vCPUs (AMD EPYC).", "r²SCAN+rVV10 potentials and edges of a bulk crystal in our DFT code (2 atoms): 3 s on 16 vCPUs (AMD EPYC).", "HSE06 band edges of a bulk crystal in our DFT code (2 atoms): 4 s on 16 vCPUs (AMD EPYC).", "r²SCAN+rVV10 relaxation of a slab in our DFT code, 3 runs (105 to 213 atoms): 51 to 472 s each on 16 vCPUs (AMD EPYC).", "r²SCAN+rVV10 single point of a slab in our DFT code (213 atoms): 490 s on 60 vCPUs (Intel Xeon).", "r²SCAN+rVV10 single point of a slab in our DFT code, 2 runs (105 to 108 atoms): 89 to 171 s each on 16 vCPUs (AMD EPYC)."]}